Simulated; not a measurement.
{"formula": "SiAsTe3", "space_group": "R-3", "property": "pair of antisites", "of": {"defect": "As and Te on each other's sites", "charge": 0}, "method": {"name": "r²SCAN+rVV10 supercell, relaxed in a fixed cell", "program": "dft", "known_error": "It wasn't checked against measurement; in our tests larger cells changed it by up to 0.52 eV, and may change it by more where the two atoms aren't neighbours or leave their sites."}, "notes": ["Two nearby atoms of unlike elements, from among As, Si and Te, were exchanged in a supercell of 70 atoms that repeats every 12.8 Å, and all atoms were relaxed in the fixed cell.", "Only the neutral defect was calculated, though in a crystal with a gap a charged one may cost less.", "The values leave out spin–orbit coupling.", "The remaining notes are on the crystal's structure and ground state.", "Without spin–orbit coupling, a narrow gap in r²SCAN+rVV10 of a compound of Sb, Te, Hg or Tl can be too wide as well as too narrow.", "With spin–orbit coupling a gap in r²SCAN+rVV10 is usually too narrow, so it needn't be nearer the real one than the gap without."], "values": {"energy_to_exchange_two_nearby_atoms_eV": 0.57}, "structure": {"cell": {"a": 6.964, "c": 21.235}, "sites": [["Si", "6c", 0, 0, 0.0537], ["As", "6c", 0, 0, 0.3317], ["Te", "18f", 0.0026, 0.3488, 0.9127]], "relaxed_in": "r²SCAN+rVV10", "starting_structure": "a guess, made by putting other elements into another crystal's structure, and relaxing or resizing it with learned potentials"}, "ground_state": {"method": "r²SCAN+rVV10", "program": "dft", "energy_above_hull_meV_per_atom": 2, "magnetic_order": "none"}, "notes_on_the_results": {"notes": ["The cheapest pair is As–Te (2.97 Å), whose exchange takes 0.57 eV.", "The mean distance to the atoms that were nearest to each site goes from 2.93 to 3.05 Å with Te on As's site (5 Te and 1 As, which end at 2.74 to 3.30 Å) and from 2.52 to 2.38 Å with As on Te's site (1 Si). Those atoms are each site's nearest before the swap, and needn't be so afterwards.", "The crystal's gap in r²SCAN+rVV10 is 0.78 eV, and the swap leaves no level deep in it, and no free electrons or holes.", "A learned potential (PET-OMat) gave DFT its first guesses, and found no other low minimum by pushing the atoms around this pair, leaving aside any in which it goes back. Also relaxed: As–Te (2.90 Å), 0.01 eV higher; As–Si (4.19 Å), 0.47 eV higher; As–Si (4.17 Å), 0.48 eV higher. A further pair was relaxed only with that potential, which puts Si–Te (2.52 Å) higher, though it can misrank them."]}, "run_times": {"this_property": ["The learned potential PET-OMat, relaxations of a supercell with an antisite pair (70 atoms, 5 defect positions): 44 s on 16 vCPUs (AMD EPYC).", "r²SCAN+rVV10 relaxation in a fixed cell, 5 runs (70 atoms, 2×2×2 k-mesh, 6 steps): 87 s to 2.0 min each on 16 vCPUs (AMD EPYC), summing to 8.3 min.", "r²SCAN+rVV10 single point, 11 runs: from 8 s (10 atoms, 189 k-points) to 1.9 min (70 atoms, 3×3×3 k-mesh) on 16 vCPUs (AMD EPYC), summing to 17 min.", "r²SCAN+rVV10 single point (10 atoms, 56 k-points): 9 s on 4 vCPUs (AMD EPYC).", "Together these used 6.9 vCPU-hours.", "Its runs, timed or not, include those on the perfect crystal."]}}